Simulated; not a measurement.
{"material": "Fd-3m MgAl₂O₄(100) on Fm-3m GeTe(100)", "family": "junctions of semiconductors and insulators", "design": {"substrate": "GeTe Fm-3m", "film": "MgAl2O4", "fit": 1}, "method": "One abrupt interface between two stoichiometric slabs in vacuum, at 0 K, with the film strained to the substrate. Indices are on the axes of each space group's standard setting. Each crystal was relaxed beforehand in r²SCAN+rVV10 in VASP. The learned potential PET-MAD ranked its faces and endings, and with D3 chose the arrangement, and but for magnetic metals and some other magnets set the film's thinning and inner displacements and each slab's far face, which DFT holds as they are. r²SCAN+rVV10 in our DFT code (PAW, 480 eV, dipole correction) relaxed up to 6 Å on each side of the interface, and the same atoms of each slab alone, for up to three pairs of endings. The values are those of the pair with the highest work of separation less the cost of its two cuts, which is the potential's less what the bare slabs gain in DFT. That pair's bare film is then compared, by its shape, with a table, made once beforehand, of the substrates that this library's calculations relaxed for the same cut of its face. Here the most like of them lies clearly above the lowest in a cell that tiles this one, of those with no more paired anions. So the film is also started from that lowest slab, strained to fit, and relaxed and run in the same way as the search's. It ends 0.83 J/m² lower, so the work of separation, the film's bare levels and the dipole are that film's. The field that carries the film's band edges to the interface in the joined cell is still fitted with the search's own film. Band edges are those of the unstrained bulk crystals in HSE06, plus any spin–orbit shift, lined up by the atoms' potentials in each slab's middle, and followed to the interface along any field there. The spin–orbit shifts of GeTe are HSE06's own, on that build. They're how far the whole zone's edges move, against the mean potential, when the coupling is turned on.", "check_against_measurements": {"summary": "The valence offsets were compared with published measurements on 103 pairs, whatever face was measured, and the conduction offsets on 40, many of them derived from measured gaps. They were 0.91 and 0.93 eV off (root mean square). Half of the valence offsets were within 0.38 eV, but 19 missed by over 1 eV, and the worst by 3.9 eV. Sorted afterwards, those with a face that is said to be made neutral by a partly filled plane, or with a warning of a field, did no better than predicting no change, and those with a gap of over 6 eV were about 1.2 eV off. The work and the dipole are unchecked. About a fifth of the library was added after this comparison: most of its magnets, ordered alloys and semimetals, every crystal of over 24 atoms, and those with Pr, Nd or a noble gas.", "properties": {"valence offset": {"bar": "missed, with a mean error in a change of 0.92 eV, against a bar of 0.35 and 1.76 for predicting no change", "least_change_taken_as_resolved": "0.95 eV"}, "conduction offset": {"bar": "missed, with a mean error in a change of 0.70 eV, against a bar of 0.35 and 1.42 for predicting no change", "least_change_taken_as_resolved": "0.95 eV"}}}, "known_limit": "Our DFT code often warns that a k-mesh, which is shifted off Γ, lacks the crystal's symmetry. For 107 bulk crystals with that warning, the HSE06 gaps were within 0.1 eV of VASP's. Its effect on the slabs is untested.", "warnings": ["Nothing tests how far the two crystals would react in time, or whether this interface could be grown. Other faces, endings or oxygen contents can give very different values."], "caution": "Some of these results are doubtful; see the notes after them.", "substrate": {"formula": "GeTe", "space_group": "Fm-3m", "lattice_lengths_A": [5.945, 5.945, 5.945], "face": "(100)", "cells_in_the_ending": 1, "outer_planes_before_relaxing": "GeTe, GeTe at 3.0 Å", "on_the_relaxed_bare_face": "each element's outermost atom lies at a depth of 0.0 Å for Te and 0.2 Å for Ge", "hse06_gap_eV": 0.26, "r2scan_rvv10_gap_without_spin_orbit_coupling_eV": 0.12, "spin_orbit_coupling_included": true, "bare_ionisation_energy_eV": 4.31, "bare_electron_affinity_eV": 4.05}, "film": {"formula": "MgAl2O4", "space_group": "Fd-3m", "lattice_lengths_A": [8.062, 8.062, 8.062], "face": "(100)", "cells_in_the_ending": 1, "outer_planes_before_relaxing": "AlO₂, Mg at 1.1 Å, Al₂O₄ at 2.1 Å (the cut goes through a plane of Al₂O₄, and leaves it partly filled, with AlO₂)", "on_the_relaxed_bare_face": "each element's outermost atom lies at a depth of 0.0 Å for O, 1.0 Å for Al and 1.3 Å for Mg", "note": "The lattice lengths are the unstrained crystal's, and the bare levels the strained film's.", "hse06_gap_eV": 7.27, "r2scan_rvv10_gap_without_spin_orbit_coupling_eV": 6.22, "spin_orbit_coupling_included": false, "bare_ionisation_energy_eV": 8.86, "bare_electron_affinity_eV": 1.59}, "fit": "1 cell of MgAl₂O₄(100) on 2 of GeTe(100), with [01-1] along [001], in 35.3 Å² and 95 atoms; the film is strained by +4.3% and +4.3% in the plane and −4.9% along its normal", "values": {"valence_offset_eV": null, "conduction_offset_eV": null, "work_of_separation_J_per_m2": null, "shortest_distance_across_A": null, "interface_dipole_eV": null, "alignment": null}, "standard_errors": {}, "definitions": {"valence_offset_eV": "The film's valence edge less the substrate's.", "conduction_offset_eV": "The film's conduction edge less the substrate's.", "work_of_separation_J_per_m2": "The energy to part the interface into two relaxed slabs, with the film still strained.", "shortest_distance_across_A": "The shortest distance between an atom of the substrate and one of the film.", "interface_dipole_eV": "How far joining raises the film's levels against the substrate's, from where a common vacuum level puts them."}, "search": ["GeTe ends, before relaxing and in one cell of its face, in GeTe, GeTe at 3.0 Å", "MgAl₂O₄ ends, before relaxing and in one cell of its face, in AlO₂, Mg at 1.1 Å, Al₂O₄ at 2.1 Å (the cut goes through a plane of Al₂O₄, and leaves it partly filled, with AlO₂)"], "other_endings": [], "bonding": null, "structure": {"cell_A": [[4.204, 4.204, 0.0], [-4.204, 4.204, 0.0], [0.0, 0.0, 53.76]], "symbols": "Ge Te Ge Te Ge Te Ge Te Ge Te Ge Te Ge Te Ge Te Ge Te Ge Te Ge Te Ge Te Ge Te Ge Te Ge Te Ge Te O Al O Mg O O Al Al O O Mg O O Al Al O O Mg O O Al Al O O Mg O O Al Al O O Mg O O Al Al O O Mg O O Al Al O O Mg O O Al Al O O Mg O O Al Al O O Mg O Al O", "substrate_atoms": 32, "positions_from_the_learned_potential_A": [[2.1, 2.27, 6.72], [0.0, 8.29, 6.55], [-0.0, 0.09, 9.39], [-2.1, 6.2, 9.51], [2.1, 2.1, 12.53], [0.0, 0.0, 12.53], [0.0, 0.0, 15.5], [2.1, 2.1, 15.5], [2.1, 2.1, 18.47], [0.0, 0.0, 18.47], [0.0, 0.0, 21.45], [2.1, 2.1, 21.45], [2.08, 2.33, 24.28], [-0.01, 8.36, 24.32], [0.08, 0.33, 27.55], [2.09, 2.48, 27.89], [-2.1, 2.27, 6.72], [0.0, 4.08, 6.55], [-0.0, 4.3, 9.39], [2.1, 6.2, 9.51], [2.1, 6.31, 12.53], [0.0, 4.2, 12.53], [-0.0, 4.2, 15.5], [2.1, 6.31, 15.5], [2.1, 6.31, 18.47], [-0.0, 4.2, 18.47], [-0.0, 4.2, 21.45], [2.1, 6.31, 21.45], [-2.09, 2.32, 24.33], [-0.0, 4.17, 24.37], [-0.17, 4.6, 27.73], [-2.12, 2.62, 27.78], [0.27, 3.2, 47.21], [-0.17, 4.66, 46.58], [-0.92, 6.18, 46.69], [1.28, 2.03, 46.13], [-2.37, 2.56, 45.0], [0.23, 4.87, 44.86], [-0.08, 6.98, 44.99], [2.14, 4.97, 44.69], [2.21, 3.06, 44.74], [-0.13, 0.58, 44.96], [-1.11, 3.69, 43.91], [2.34, 4.8, 42.9], [-0.12, 7.14, 43.05], [0.08, 0.67, 42.98], [2.14, 2.79, 42.93], [-2.2, 5.01, 42.92], [0.18, 2.61, 42.89], [1.05, 5.96, 41.98], [2.0, 2.62, 41.08], [0.19, 0.81, 41.08], [0.04, 2.77, 41.03], [-2.06, 4.87, 41.03], [-1.91, 2.91, 40.99], [-0.1, 4.73, 40.99], [3.2, 3.82, 40.08], [-1.91, 4.72, 39.16], [-0.1, 2.91, 39.16], [0.04, 4.87, 39.12], [-2.06, 2.77, 39.12], [2.0, 5.02, 39.07], [0.19, 6.82, 39.07], [1.1, 1.72, 38.16], [-2.2, 2.62, 37.25], [0.19, 5.01, 37.25], [0.04, 6.97, 37.2], [2.15, 4.87, 37.2], [2.29, 2.91, 37.15], [-0.1, 0.52, 37.15], [-1.01, 3.82, 36.24], [2.29, 4.72, 35.33], [-0.1, 7.12, 35.33], [0.04, 0.66, 35.28], [2.15, 2.77, 35.28], [-2.2, 5.02, 35.24], [0.19, 2.62, 35.24], [1.06, 5.89, 34.33], [2.0, 2.62, 33.39], [0.2, 0.8, 33.41], [0.05, 2.76, 33.37], [-2.06, 4.88, 33.38], [-1.91, 2.91, 33.41], [-0.11, 4.69, 33.28], [3.26, 3.77, 32.39], [-1.96, 4.68, 31.45], [-0.18, 2.85, 31.5], [-0.02, 4.89, 31.38], [-2.13, 2.74, 31.61], [2.08, 5.03, 31.36], [0.27, 6.73, 31.5], [0.94, 1.59, 30.44], [0.35, 4.66, 29.58], [2.15, 4.76, 29.58], [-0.29, 0.51, 29.43]], "relaxed_positions_A": [[2.1, 2.27, 6.72], [0.0, 8.29, 6.55], [-0.0, 0.09, 9.39], [-2.1, 6.2, 9.51], [2.1, 2.1, 12.53], [0.0, 0.0, 12.53], [0.0, 0.0, 15.5], [2.1, 2.1, 15.5], [2.1, 2.1, 18.47], [0.0, 0.0, 18.47], [0.0, 0.0, 21.45], [2.1, 2.1, 21.45], [2.08, 2.35, 24.26], [-0.01, 8.41, 24.31], [0.05, 0.28, 27.58], [2.06, 2.49, 27.89], [-2.1, 2.27, 6.72], [0.0, 4.08, 6.55], [-0.0, 4.3, 9.39], [2.1, 6.2, 9.51], [2.1, 6.31, 12.53], [0.0, 4.2, 12.53], [0.0, 4.2, 15.5], [2.1, 6.31, 15.5], [2.1, 6.31, 18.47], [0.0, 4.2, 18.47], [0.0, 4.2, 21.45], [2.1, 6.31, 21.45], [-2.1, 2.34, 24.29], [-0.0, 4.21, 24.35], [-0.16, 4.61, 27.77], [-2.12, 2.57, 27.74], [0.28, 3.19, 47.24], [-0.16, 4.65, 46.62], [-0.9, 6.17, 46.73], [1.29, 2.02, 46.17], [-2.36, 2.55, 45.03], [0.24, 4.86, 44.89], [-0.06, 6.97, 45.02], [2.15, 4.96, 44.72], [2.22, 3.05, 44.77], [-0.12, 0.57, 44.99], [-1.1, 3.68, 43.95], [2.35, 4.79, 42.93], [-0.11, 7.13, 43.08], [0.09, 0.66, 43.01], [2.15, 2.78, 42.97], [-2.19, 5.0, 42.95], [0.19, 2.61, 42.92], [1.06, 5.95, 42.01], [2.01, 2.62, 41.11], [0.2, 0.8, 41.11], [0.06, 2.76, 41.07], [-2.05, 4.86, 41.07], [-1.9, 2.9, 41.02], [-0.09, 4.72, 41.02], [3.21, 3.81, 40.11], [-1.9, 4.71, 39.2], [-0.09, 2.91, 39.2], [0.06, 4.86, 39.15], [-2.05, 2.76, 39.15], [2.02, 5.01, 39.1], [0.2, 6.82, 39.1], [1.11, 1.71, 38.19], [-2.19, 2.62, 37.28], [0.2, 5.0, 37.28], [0.06, 6.96, 37.23], [2.16, 4.86, 37.23], [2.3, 2.9, 37.19], [-0.09, 0.52, 37.19], [-1.0, 3.81, 36.27], [2.3, 4.71, 35.36], [-0.09, 7.11, 35.36], [0.06, 0.66, 35.32], [2.16, 2.76, 35.32], [-2.19, 5.01, 35.27], [0.2, 2.61, 35.27], [1.07, 5.88, 34.35], [2.02, 2.61, 33.43], [0.21, 0.79, 33.44], [0.06, 2.75, 33.4], [-2.05, 4.87, 33.41], [-1.89, 2.9, 33.43], [-0.1, 4.68, 33.32], [3.27, 3.76, 32.41], [-1.95, 4.68, 31.49], [-0.16, 2.84, 31.52], [-0.01, 4.88, 31.41], [-2.12, 2.73, 31.64], [2.08, 5.01, 31.38], [0.28, 6.72, 31.54], [0.94, 1.57, 30.46], [0.34, 4.66, 29.61], [2.15, 4.76, 29.59], [-0.29, 0.48, 29.46]], "largest_force_eV_per_A": 0.054}, "notes_on_the_results": {"warnings": ["Spin–orbit coupling may close or invert GeTe's gap, so its edges may be out by a few tenths of an eV.", "MgAl₂O₄'s bare levels, and so the dipole, are those of its partly filled plane, and may be far from a real surface's. So may the line-up, where the crystals hardly bond.", "Alone, the slab of MgAl₂O₄ has rearranged, moving an atom of O by 2.8 Å. Its bare levels are that slab's, and the work is measured against it.", "The joined cell is the search's own, and wasn't started again from the lower bare film, so it may not be the lowest. A lower one would have a higher work, and could have another line-up and dipole.", "The comparison with measurements had each search's own bare slabs and joined cell, so it doesn't test a work that is found this way.", "The comparison with measurements had no search of the whole zone, and took every spin–orbit shift from r²SCAN, so it doesn't test how the edges of GeTe are found here."], "why_null": "Values of valence_offset_eV, conduction_offset_eV, work_of_separation_J_per_m2, shortest_distance_across_A, interface_dipole_eV, alignment and bonding that aren't known to be sound are left out."}, "run_times": ["structure search with the learned potential PET-MAD and D3 (95 atoms): 244 s on 16 vCPUs (AMD EPYC).", "r²SCAN+rVV10 potentials and edges of a bulk crystal in our DFT code, 2 runs (2 to 14 atoms): 3 to 4 s each on 16 vCPUs (AMD EPYC).", "HSE06 band edges of a bulk crystal in our DFT code, 2 runs (2 to 14 atoms): 5 to 11 s each on 16 vCPUs (AMD EPYC, Intel Xeon).", "r²SCAN+rVV10 relaxation of a slab in our DFT code, 3 runs (32 to 95 atoms): 49 to 346 s each on 16 vCPUs (AMD EPYC, Intel Xeon).", "r²SCAN+rVV10 single point of a slab in our DFT code, 3 runs (32 to 95 atoms): 16 to 102 s each on 16 vCPUs (AMD EPYC).", "r²SCAN+rVV10 relaxation of the film that starts from the table's slab in our DFT code (63 atoms): 199 s on 16 vCPUs (Intel Xeon).", "r²SCAN+rVV10 single point of the film that starts from the table's slab in our DFT code (63 atoms): 46 s on 16 vCPUs (Intel Xeon).", "HSE06 band edges of GeTe, at listed points and over the zone, in our DFT code (2 atoms): 10 s on 16 vCPUs (AMD EPYC).", "HSE06 band edges of GeTe over the zone, without and with spin–orbit coupling, each started from r²SCAN, in our DFT code (2 atoms): 27 s on 16 vCPUs (Intel Xeon).", "HSE06 band edges of MgAl₂O₄, at listed points and over the zone, in our DFT code (14 atoms): 17 s on 16 vCPUs (AMD EPYC)."]}